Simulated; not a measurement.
{"series": "Li at the grain boundaries of Ni (fcc)", "what_changes": "the boundary", "about": "These values are gathered from the members' own records, and the series may have further members that aren't given here. A pair of members is compared in the methods that have both. The methods disagree on it if two put it in opposite orders, each by more than any stated margin, and it's otherwise too close to tell if one is within that margin. Signs are counted likewise. A percentage is null where the mean size is within the margin. Agreement between methods doesn't show that they're right.", "quantities": [{"quantity": "segregation energy, in eV: the guest's lowest form at the boundary less its lowest in the bulk, so negative where it's bound", "methods_and_checks": ["In our tests on 14 cases in metals, twice the area moved the lowest segregation energy by 0.04 eV on average (6% of the mean size, and at most 0.20 eV), and the change in the work of separation by 0.05 eV on average (5% of the mean size, and at most 0.39 eV). Harder searches on other potentials found a form over 0.05 eV lower, in the bulk or at the boundary, in none of 40 random cases, and on the faces in 1 of 40. This sort missed its lab check, of segregation energies in metals. Differences between guests' enthalpies in one metal were off by 0.43 eV, or 139% of their measured size. The median of three of our higher-energy boundaries stood for a polycrystal. Ours is the lowest site's energy at 0 K, while a measurement is made hot, and averages over many sites."], "members": [{"member": "Σ9 (221)[1-10] symmetric tilt boundary"}, {"member": "Σ5 (310)[001] symmetric tilt boundary"}, {"member": "Σ5 (210)[001] symmetric tilt boundary"}]}, {"quantity": "change in the ideal work of separation, in eV for each guest, when the boundary is parted into two free faces, with the guest in its lowest form on or just under either face", "methods_and_checks": ["In our tests on 14 cases in metals, twice the area moved the lowest segregation energy by 0.04 eV on average (6% of the mean size, and at most 0.20 eV), and the change in the work of separation by 0.05 eV on average (5% of the mean size, and at most 0.39 eV). Harder searches on other potentials found a form over 0.05 eV lower, in the bulk or at the boundary, in none of 40 random cases, and on the faces in 1 of 40. This sort passed its lab check, of the sign of a guest's effect on cohesion in metals. Most of those measurements are loose, and the size of the change is unchecked."], "members": [{"member": "Σ9 (221)[1-10] symmetric tilt boundary"}, {"member": "Σ5 (310)[001] symmetric tilt boundary"}, {"member": "Σ5 (210)[001] symmetric tilt boundary"}]}]}